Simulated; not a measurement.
{"property": "how strain changes a point defect's energies", "host": "hexagonal La2O3", "formula": "La2O3", "defect": "Y on a site of La paired with Zr on a site of La", "symbol": "Y_La–Zr_La", "method": "Plane-wave PAW DFT, in a supercell of 120 sites with one k-point away from Γ, Gaussian smearing of 0.01 eV and no symmetry, at 0 K and without vibrations, dispersion or spin–orbit coupling. Each charge starts from its own lowest site, structure and spin, which a search of many sites, rebonded shapes and random moves had found in r²SCAN and HSE06, without strain and with an older build. HSE06 relaxed the atoms to 0.005 eV/Å without strain, and to 0.01 at each strain of the series. DD-r²SCAN and r²SCAN each moved the atoms again, without strain. Each method has its own lattice and elastic constants, and its cutoff's middle is 510 eV in HSE06, 570 eV in DD-r²SCAN and 570 eV in r²SCAN. DD-r²SCAN is a dielectric-dependent global hybrid on r²SCAN, whose 22.5% of exact exchange is the inverse of r²SCAN's optical permittivity. Each relaxed cell was searched for lower electronic states. A strained one starts from the unstrained structure and magnetic order, so another form may come lower under strain. Dipoles come from the stress less the perfect supercell's, averaged over the defect's own symmetry. Charged formation energies have Kumagai and Oba's correction, with r²SCAN's static permittivity and its slope in the strain. Their dipoles take the band edge's own slope, in place of the program's estimated offset.", "known_error": "Against measurements, and as a share of their mean size, HSE06 missed the volumes of 12 dopants in Si, Ge, GaAs and diamond by 20% on average, the pressure shifts of 16 levels in Si, Ge, GaAs and InP by 19%, and the traceless dipoles of 6 defects in Si and diamond by 26%, with every clear sign right. Most of those levels' shifts are largely the band's own. No other host was checked, and so no oxide or nitride.", "definitions": "Strain and stress are positive in tension. The conventional cell's a lies along x and its b in the plane of x and y, and tensors are listed as xx, yy, zz, yz, xz and xy. The elastic dipole is minus the formation energy's slope in the strain, with the atoms' chemical potentials fixed. The relaxation volume is that energy's slope in the pressure, where 1 Å³ is 6.24 meV/GPa. It's the crystal's change of volume at a fixed number of sites. An atom's listed neighbours are only its nearest, and may leave out bonds that are over about a tenth longer. A charged defect's values depend on where its electrons go, and have the Fermi level tied to the valence band's top unless they name the conduction band. Where a strain splits either edge, dipoles and slopes take its mean, while the series takes the highest valence state and the lowest conduction one. In this host two valleys of the valence band's top are nearly level, so its slope is a blend of theirs. Under biaxial strain the crystal is a film on the named plane with a free face, and under uniaxial stress a bar along the named direction with free sides, both by linear elasticity. Slopes are for the printed orientation under each equivalent plane or direction. The series takes at each sign the one that lowers the energy most, as if the defect could turn. Each charge is oriented and turned by itself, so the difference of two charges' printed slopes needn't be a level's. The values hold only for the printed form and its copies under the host's symmetry. Any form on an unlike site or along an unlike bond wasn't strained, though it can lie close in energy and have slopes of the other sign.", "notes": [], "host_crystal": {"space_group": "P-3m1", "a_b_c_Å": {"HSE06": [3.919, 3.919, 6.139], "DD-r²SCAN": [3.923, 3.923, 6.111], "r²SCAN": [3.935, 3.935, 6.127]}, "volume_per_atom_Å3": {"HSE06": 16.33, "DD-r²SCAN": 16.29, "r²SCAN": 16.43}, "bulk_modulus_GPa": {"HSE06": 117, "DD-r²SCAN": 121, "r²SCAN": 116}, "elastic_constants_in_HSE06_GPa": {"C11": 215, "C12": 127, "C13": 83, "C14": 35, "C24": -35, "C33": 138, "C44": 63, "C56": 35, "C66": 44}, "band_gap_eV": {"HSE06": 5.28, "DD-r²SCAN": 6.05, "r²SCAN": 4.23}, "gap_under_pressure_meV_per_GPa": {"HSE06": 5.2, "DD-r²SCAN": 3.0, "r²SCAN": 1.8}, "dipole_to_add_per_unit_charge_for_the_conduction_band_in_HSE06_eV": [3.6, 3.6, -1.3, 0.0, 0.0, 0.0]}, "states": [{"charge": 1, "net_spin_μB": 0, "structure_in_HSE06": {"point_group_within_0.1_Å": "m", "in_words": "One Y has 4 O at 2.25 to 2.29 Å, 2 O at 2.52 Å and 1 O at 2.71 Å, and lies on a site of La, which in the perfect crystal has 7 neighbours at a mean 2.53 Å. One Zr has 6 O at 2.11 to 2.18 Å, and lies 0.23 Å from a site of La, which in the perfect crystal has 7 neighbours at a mean 2.53 Å. The host's other largest moves are O by 1.07 Å, O by 0.48 Å, O by 0.48 Å and O by 0.47 Å.", "nearest_atoms_Å": ["Zr 0.00 -1.05 1.42", "Y 0.00 1.05 -1.43", "O 0.00 0.77 2.47", "O 1.64 -2.00 2.42", "O -1.64 -2.00 2.42", "O 1.51 -0.12 0.20", "O -1.51 -0.12 0.20", "O 0.00 -2.90 0.26", "O 0.00 -1.07 -2.16", "O 1.89 2.18 -1.95", "O -1.89 2.18 -1.95", "O 0.00 1.10 -3.73", "O 0.00 3.18 0.26", "O 0.00 -1.12 5.16"]}, "Bader_charges_and_volumes_in_HSE06": "Y +2.24 e and 12.9 Å³; Zr +2.68 e and 10.5 Å³; the perfect host's La +2.13 e and 18.6 Å³; the perfect host's O -1.42 e and 14.8 Å³", "elastic_dipole_eV": {"HSE06": [-11.2, -12.3, -2.9, 0.5, 0.0, 0.0], "DD-r²SCAN": [-13.6, -14.7, -4.0, 0.6, 0.0, 0.0], "r²SCAN": [-13.1, -14.1, -3.0, 0.6, 0.0, 0.0]}, "relaxation_volume_Å3": {"HSE06": -8.6, "DD-r²SCAN": -10.2, "r²SCAN": -9.5}, "relaxation_volume_with_the_Fermi_level_at_the_conduction_band_Å3": {"HSE06": -7.8, "DD-r²SCAN": -9.7, "r²SCAN": -9.2}, "slopes_of_the_formation_energy": {"meV_per_%_of_biaxial_strain": {"(0 0 1)": {"HSE06": 200, "DD-r²SCAN": 233, "r²SCAN": 234}}, "meV_per_%_of_strain_under_uniaxial_stress": {"[1 0 0]": {"HSE06": 29, "DD-r²SCAN": 41, "r²SCAN": 41}, "[1 1 0], [0 1 0]": {"HSE06": 36, "DD-r²SCAN": 47, "r²SCAN": 46}}}}, {"charge": -1, "net_spin_μB": 0, "structure_in_HSE06": {"point_group_within_0.1_Å": "m", "in_words": "One Y has 3 O at 2.20 to 2.24 Å and 3 O at 2.40 to 2.44 Å, and lies 0.23 Å from a site of La, which in the perfect crystal has 7 neighbours at a mean 2.53 Å. One Zr has 5 O at 2.07 to 2.15 Å, and lies 0.43 Å from a site of La, which in the perfect crystal has 7 neighbours at a mean 2.53 Å. The host's other largest moves are O by 0.79 Å, O by 0.55 Å, O by 0.42 Å and O by 0.41 Å.", "nearest_atoms_Å": ["Y 0.00 -1.29 -1.53", "Zr 0.00 1.29 1.51", "O 1.95 1.88 1.19", "O -1.95 1.88 1.19", "O 0.00 2.78 3.02", "O 0.00 -0.82 1.79", "O 0.00 0.68 -0.55", "O 1.75 -2.29 -0.56", "O -1.75 -2.29 -0.56", "O 1.74 -0.28 -2.83", "O -1.74 -0.28 -2.83", "O 0.00 -3.36 -2.82", "O 2.34 -0.19 3.47", "O -2.34 -0.19 3.47"]}, "Bader_charges_and_volumes_in_HSE06": "Y +2.22 e and 12.7 Å³; Zr +2.10 e and 15.1 Å³", "elastic_dipole_eV": {"HSE06": [-3.1, -10.3, -1.7, -0.9, 0.0, 0.0], "DD-r²SCAN": [-4.6, -12.1, -3.3, -1.2, 0.0, 0.0], "r²SCAN": [-4.2, -10.8, -4.0, -1.0, 0.0, 0.0]}, "relaxation_volume_Å3": {"HSE06": -5.0, "DD-r²SCAN": -6.8, "r²SCAN": -7.3}, "relaxation_volume_with_the_Fermi_level_at_the_conduction_band_Å3": {"HSE06": -5.8, "DD-r²SCAN": -7.3, "r²SCAN": -7.6}, "slopes_of_the_formation_energy": {"meV_per_%_of_biaxial_strain": {"(0 0 1)": {"HSE06": 113, "DD-r²SCAN": 125, "r²SCAN": 99}}, "meV_per_%_of_strain_under_uniaxial_stress": {"[1 0 0]": {"HSE06": -49, "DD-r²SCAN": -46, "r²SCAN": -42}, "[1 1 0], [0 1 0]": {"HSE06": 53, "DD-r²SCAN": 59, "r²SCAN": 49}}}}], "levels": [{"transition": "(+1/-1)", "notes": ["These charges' lowest forms are different centres, on unlike sites, along unlike axes or with their parts exchanged. So this level and its shifts hold only if the defect can move from one to the other."], "above_the_valence_band_eV": {"HSE06": 4.76, "DD-r²SCAN": 5.29, "r²SCAN": 3.98}, "growth_of_its_distance_from_the_valence_band_meV_per_GPa": {"HSE06": 11, "DD-r²SCAN": 11, "r²SCAN": 7}, "growth_of_its_distance_from_the_conduction_band_meV_per_GPa": {"HSE06": -6, "DD-r²SCAN": -8, "r²SCAN": -5}}], "agreement_of_the_methods": "Each of the defect's volumes and slopes has 3 methods. Of the 12 that aren't close to zero, they agree on every sign, and their range is a median 22% of the largest size. They agree on the order of the charges' volumes.", "series_in_HSE06": {"hydrostatic_pressure": {"volume_change_%": [-1.5, 0.0, 1.5], "pressure_GPa": [1.81, 0.0, -1.7], "band_gap_eV": [5.284, 5.28, 5.272], "charge_+1": {"change_in_formation_energy_meV": [-103, 0, 80], "the_same_at_the_conduction_band_meV": [-99, 0, 73], "mean_distance_from_Y_to_its_6_nearest_O_Å": [2.338, 2.348, 2.363], "mean_distance_from_Zr_to_its_6_nearest_O_Å": [2.147, 2.15, 2.152]}, "charge_-1": {"change_in_formation_energy_meV": [-68, 0, 42], "mean_distance_from_Y_to_its_6_nearest_O_Å": [2.319, 2.32, 2.322], "mean_distance_from_Zr_to_its_5_nearest_O_Å": [2.107, 2.108, 2.109]}, "(+1/-1)_between_different_centres_above_the_valence_band_eV": [4.777, 4.759, 4.74]}, "biaxial_strain_on_(0 0 1)": {"strain_%": [-2.0, -1.0, 0.0, 1.0, 2.0], "stress_GPa": [-5.24, -2.52, 0.0, 2.3, 4.39], "volume_change_per_unit_strain": 0.79, "band_gap_eV": [5.377, 5.353, 5.28, 5.163, 5.05], "rise_of_the_valence_top_beyond_its_mean_slope_meV": [62, 15, 0, 29, 56], "charge_+1": {"change_in_formation_energy_meV": [-416, -206, 0, 208, 363], "the_same_at_the_conduction_band_meV": [-319, -133, 0, 91, 134], "mean_distance_from_Y_to_its_6_nearest_O_Å": [2.344, 2.346, 2.348, 2.353, 2.361], "mean_distance_from_Zr_to_its_6_nearest_O_Å": [2.145, 2.148, 2.15, 2.152, 2.153]}, "charge_-1": {"change_in_formation_energy_meV": [-342, -142, 0, 66, 92], "mean_distance_from_Y_to_its_6_nearest_O_Å": [2.306, 2.314, 2.32, 2.326, 2.333], "mean_distance_from_Zr_to_its_5_nearest_O_Å": [2.098, 2.104, 2.108, 2.112, 2.115]}, "(+1/-1)_between_different_centres_above_the_valence_band_eV": [4.797, 4.791, 4.759, 4.688, 4.624]}, "uniaxial_stress_along_[1 0 0]_unless_another_is_named": {"strain_%": [-1.0, 0.0, 1.0], "stress_GPa": [-0.83, 0.0, 0.81], "volume_change_per_unit_strain": 0.13, "band_gap_eV": [5.257, 5.28, 5.249], "rise_of_the_valence_top_beyond_its_mean_slope_meV": [35, 0, 14], "charge_+1": {"direction": ["[1 1 0]", null, "[1 0 0]"], "change_in_formation_energy_meV": [-12, 0, 32], "the_same_at_the_conduction_band_meV": [-35, 0, 2], "mean_distance_from_Y_to_its_6_nearest_O_Å": [2.353, 2.348, 2.355], "mean_distance_from_Zr_to_its_6_nearest_O_Å": [2.149, 2.15, 2.149]}, "charge_-1": {"direction": ["[1 1 0]", null, "[1 0 0]"], "change_in_formation_energy_meV": [-95, 0, -71], "mean_distance_from_Y_to_its_6_nearest_O_Å": [2.318, 2.32, 2.32], "mean_distance_from_Zr_to_its_5_nearest_O_Å": [2.107, 2.108, 2.108]}, "(+1/-1)_between_different_centres_above_the_valence_band_eV": [4.718, 4.759, 4.708]}}, "run_times": ["HSE06 relaxation and search for lower states of the perfect supercell, in the DFT code (120 atoms): 48 s on one H200.", "HSE06 relaxation and search for lower states, in the DFT code, 2 runs (120 atoms): 34 to 51 s each on one H100.", "HSE06 relaxations and searches for lower states under strain of the perfect supercell, in the DFT code, 4 runs (120 atoms): 49 to 87 s each on one H200.", "HSE06 relaxations and searches for lower states under strain, in the DFT code, 2 runs (120 atoms): 202 to 245 s each on one H100.", "DD-r²SCAN relaxation and search for lower states of the perfect supercell, in the DFT code (120 atoms): 39 s on one H200.", "DD-r²SCAN relaxation and search for lower states, in the DFT code, 2 runs (120 atoms): 48 to 59 s each on one H100.", "r²SCAN relaxation and search for lower states of the perfect supercell, in the DFT code (120 atoms): 177 s on 8 vCPUs (AMD EPYC).", "r²SCAN relaxation and search for lower states, in the DFT code, 2 runs (120 atoms): 495 to 709 s each on 8 vCPUs (AMD EPYC 9755)."]}